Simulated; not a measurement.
{"formula": "Ta3Mn8Ga", "space_group": "P3m1", "property": "Bader charges", "method": {"name": "r²SCAN, with Bader's analysis of the density", "program": "our DFT code", "known_error": "In our tests on over 100 crystals, our DFT code's and VASP's mean charges of an element differed by 0.01 e in the median, and by about 0.3 e at most, in perchlorates, where our DFT code's match a calculation with all the electrons."}, "notes": ["Sites are numbered by element in the order of the structure's list, and are given only where an element's atoms differ by 0.05 e or more.", "A range is over the atoms of one site, which the magnetic order or its distortion makes unlike.", "A Bader charge is not an oxidation state: in a salt it's usually smaller, and in an alloy it also counts how the atoms share the space.", "Our own script averages the atoms' charges, and gives any maximum of the density on a bond between two like atoms of a non-metal or metalloid to those atoms.", "Electrons between the atoms, as in an electride, count as an atom's unless the density has a maximum there.", "The values leave out spin–orbit coupling.", "The remaining notes are on the crystal's structure and ground state.", "A non-collinear magnetic order, of which none was calculated, may be lower.", "r²SCAN can give a metal moments that are too large, or that the real one lacks, and can choose the wrong order."], "caution": "The crystal's structure or ground state is in some doubt; see the notes after the results.", "structure": {"cell": {"a": 4.899, "c": 7.914}, "sites": [["Ta", "1a", 0, 0, 0], ["Ta", "1a", 0, 0, 0.3687], ["Ta", "1b", "1/3", "2/3", 0.5093], ["Mn", "1c", "2/3", "1/3", 0.426], ["Mn", "1c", "2/3", "1/3", 0.9299], ["Mn", "3d", 0.4945, 0.5055, 0.18], ["Mn", "3d", 0.8374, 0.1626, 0.6814], ["Ga", "1b", "1/3", "2/3", 0.8701]], "relaxed_in": "r²SCAN", "starting_structure": "a guess, made by putting other elements into another crystal's structure, and relaxing or resizing it with learned potentials"}, "values": {"mean_charges_e": {"Ta": 0.73, "Mn": -0.26, "Ga": -0.13}, "charges_of_unlike_sites_e": {"Ta1": 0.68, "Ta2": 0.75, "Ta3": 0.76, "Mn1": -0.33, "Mn2": -0.19, "Mn3": {"from": -0.28, "to": -0.22}, "Mn4": -0.26}, "mean_basin_volumes_Å3": {"Ta": 15.8, "Mn": 12.8, "Ga": 15.1}}, "ground_state": {"method": "r²SCAN", "program": "our DFT code", "energy_above_hull_meV_per_atom": 60, "magnetic_order": "antiferromagnetic"}, "notes_on_the_results": {"notes": ["The remaining notes are on the crystal's structure and ground state.", "In its magnetic order, a distortion strains the crystal by up to 1.0% and shifts atoms by up to 0.07 Å, which is averaged out in the structure that is given."]}, "run_times": {"this_property": ["Our DFT code, r²SCAN single point with Bader charges (24 atoms, 400 k-points, spin-polarised): 4.3 min on 16 vCPUs (AMD EPYC)."]}}